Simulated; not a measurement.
{"material": "P-3m1 TiS₂(0001) on Pnma BaCO₃(100)", "family": "junctions of semiconductors and insulators", "design": {"substrate": "BaCO3", "film": "TiS2", "fit": 1}, "method": "One abrupt interface between two stoichiometric slabs in vacuum, at 0 K, with the film strained to the substrate. Indices are on the axes of each space group's standard setting. Each crystal was relaxed beforehand in r²SCAN+rVV10 in VASP. The learned potential PET-MAD ranked its faces and endings, and with D3 chose the arrangement, and but for magnetic metals and some other magnets set the film's thinning and inner displacements and each slab's far face, which DFT holds as they are. r²SCAN+rVV10 in our DFT code (PAW, 480 eV, dipole correction) relaxed up to 6 Å on each side of the interface, and the same atoms of each slab alone, for up to three pairs of endings. The values are those of the pair with the highest work of separation less the cost of its two cuts, which is the potential's less what the bare slabs gain in DFT. Band edges are those of the unstrained bulk crystals in HSE06, plus any spin–orbit shift from r²SCAN in VASP, lined up by the atoms' potentials in each slab's middle, and followed to the interface along any field there.", "check_against_measurements": {"summary": "The valence offsets were compared with published measurements on 103 pairs, whatever face was measured, and the conduction offsets on 40, many of them derived from measured gaps. They were 0.91 and 0.93 eV off (root mean square). Half of the valence offsets were within 0.38 eV, but 19 missed by over 1 eV, and the worst by 3.9 eV. Sorted afterwards, those with a face that is said to be made neutral by a partly filled plane, or with a warning of a field, did no better than predicting no change, and those with a gap of over 6 eV were about 1.2 eV off. The work and the dipole are unchecked. About a fifth of the library was added after this comparison: most of its magnets, ordered alloys and semimetals, every crystal of over 24 atoms, and those with Pr, Nd or a noble gas.", "properties": {"valence offset": {"bar": "missed, with a mean error in a change of 0.92 eV, against a bar of 0.35 and 1.76 for predicting no change", "least_change_taken_as_resolved": "0.95 eV"}, "conduction offset": {"bar": "missed, with a mean error in a change of 0.70 eV, against a bar of 0.35 and 1.42 for predicting no change", "least_change_taken_as_resolved": "0.95 eV"}}}, "warnings": ["Nothing tests how far the two crystals would react in time, or whether this interface could be grown. Other faces, endings or oxygen contents can give very different values."], "caution": "Some of these results are doubtful; see the notes after them.", "substrate": {"formula": "BaCO3", "space_group": "Pnma", "lattice_lengths_A": [6.271, 5.323, 8.919], "face": "(100)", "cells_in_the_ending": 1, "outer_planes_before_relaxing": "CO₃, Ba₂ at 1.0 Å, CO₃ at 2.1 Å", "on_the_relaxed_bare_face": "each element's outermost atom lies at a depth of 0.0 Å for C, 0.0 Å for O and 0.9 Å for Ba", "hse06_gap_eV": 6.26, "r2scan_rvv10_gap_without_spin_orbit_coupling_eV": 4.91, "spin_orbit_coupling_included": true, "bare_ionisation_energy_eV": 6.85, "bare_electron_affinity_eV": 0.58}, "film": {"formula": "TiS2", "space_group": "P-3m1", "lattice_lengths_A": [3.412, 3.412, 5.724], "face": "(0001)", "cells_in_the_ending": 1, "outer_planes_before_relaxing": "S, Ti at 1.4 Å, S at 2.8 Å", "on_the_relaxed_bare_face": "each element's outermost atom lies at a depth of 0.0 Å for S and 1.4 Å for Ti", "note": "The lattice lengths are the unstrained crystal's, and the bare levels the strained film's.", "hse06_gap_eV": 0.61, "r2scan_rvv10_gap_without_spin_orbit_coupling_eV": 0.12, "spin_orbit_coupling_included": false, "bare_ionisation_energy_eV": 6.36, "bare_electron_affinity_eV": 5.75}, "fit": "9 cells of TiS₂(0001) on 2 of BaCO₃(100), with [11-20] along [011], in 94.9 Å² and 228 atoms; the film is strained by +4.0% and +0.6% in the plane and −1.5% along its normal", "values": {"valence_offset_eV": 0.69, "conduction_offset_eV": -4.96, "work_of_separation_J_per_m2": 0.29, "shortest_distance_across_A": 2.89, "interface_dipole_eV": 0.21, "alignment": "straddling (type I), with the lower conduction edge in TiS₂ and the higher valence edge in TiS₂"}, "standard_errors": {}, "definitions": {"valence_offset_eV": "The film's valence edge less the substrate's.", "conduction_offset_eV": "The film's conduction edge less the substrate's.", "work_of_separation_J_per_m2": "The energy to part the interface into two relaxed slabs, with the film still strained.", "shortest_distance_across_A": "The shortest distance between an atom of the substrate and one of the film.", "interface_dipole_eV": "How far joining raises the film's levels against the substrate's, from where a common vacuum level puts them."}, "search": ["the learned potential PET-MAD, with D3's dispersion, relaxed 32 placings, and has a work of separation of 0.38 J/m² for this one", "BaCO₃ ends, before relaxing and in one cell of its face, in CO₃, Ba₂ at 1.0 Å, CO₃ at 2.1 Å", "TiS₂ ends, before relaxing and in one cell of its face, in S, Ti at 1.4 Å, S at 2.8 Å"], "other_endings": [], "bonding": "shortest distance across 2.89 Å (S–C, the film's atom first); contacts within 1.17 times their covalent radii and 0.7 Å of both atoms' shortest: S–Ba 3.2 per nm² at 3.51–3.64 Å", "structure": {"cell_A": [[5.323, 8.919, 0.0], [-5.323, 8.919, 0.0], [0.0, 0.0, 53.76]], "symbols": "O O C O Ba Ba O C O O O O C O Ba Ba O C O O C O O O Ba Ba O C O O O O C O Ba Ba O C O O O O C O Ba Ba O C O O C O O O Ba Ba O C O O O O C O Ba Ba O C O O O O C O Ba Ba O C O O C O O O Ba Ba O C O O O O C O Ba Ba O C O O O O C O Ba Ba O C O O C O O O Ba Ba O C O O S Ti S S Ti S S Ti S S Ti S S Ti S S Ti S S Ti S S Ti S S Ti S S Ti S S Ti S S Ti S S Ti S S Ti S S Ti S S Ti S S Ti S S Ti S S Ti S S Ti S S Ti S S Ti S S Ti S S Ti S S Ti S S Ti S S Ti S S Ti S S Ti S S Ti S S Ti S S Ti S S Ti S S Ti S S Ti S S Ti S", "substrate_atoms": 120, "positions_from_the_learned_potential_A": [[0.22, 1.58, 7.09], [-2.88, 10.5, 7.11], [1.33, 2.24, 7.07], [1.34, 3.52, 7.08], [1.33, 8.27, 8.04], [-1.33, 12.5, 7.94], [3.99, 8.02, 8.92], [3.99, 6.72, 8.93], [-0.22, 15.01, 8.92], [2.87, 6.09, 8.91], [0.22, 2.82, 10.13], [-2.87, 11.74, 10.13], [-3.99, 11.1, 10.12], [-3.99, 9.81, 10.17], [1.33, 5.2, 11.05], [-1.33, 9.66, 11.15], [-1.33, 14.26, 12.1], [-1.33, 15.55, 12.15], [-0.21, 16.2, 12.15], [2.87, 7.28, 12.15], [1.33, 2.28, 13.21], [0.21, 1.63, 13.21], [-2.87, 10.55, 13.21], [1.33, 3.58, 13.26], [1.33, 8.17, 14.22], [-1.33, 12.63, 14.27], [3.99, 8.04, 15.24], [3.99, 6.74, 15.29], [-0.21, 15.01, 15.29], [2.87, 6.09, 15.29], [0.21, 2.82, 16.34], [-2.87, 11.74, 16.34], [-3.99, 11.1, 16.34], [-3.99, 9.8, 16.39], [1.33, 5.21, 17.36], [-1.33, 9.67, 17.41], [-1.33, 14.26, 18.37], [-1.33, 15.55, 18.42], [-0.21, 16.2, 18.42], [2.87, 7.28, 18.42], [0.21, 1.63, 19.48], [-2.87, 10.55, 19.48], [1.33, 2.28, 19.48], [1.33, 3.57, 19.53], [1.33, 8.18, 20.55], [-1.33, 12.61, 20.6], [3.99, 8.03, 21.46], [3.99, 6.74, 21.47], [-0.22, 15.01, 21.45], [2.88, 6.09, 21.43], [-3.98, 11.03, 22.71], [0.23, 2.75, 22.65], [-2.86, 11.66, 22.68], [-3.99, 9.74, 22.83], [1.35, 5.2, 23.62], [-1.33, 9.55, 23.81], [-1.34, 14.24, 24.35], [-1.34, 15.52, 24.36], [-0.22, 16.18, 24.36], [2.88, 7.26, 24.34], [0.22, 10.5, 7.09], [2.45, 10.5, 7.11], [1.33, 11.16, 7.07], [1.34, 12.44, 7.08], [-4.0, 8.27, 8.04], [-1.33, 3.58, 7.94], [-1.33, 8.02, 8.92], [-1.33, 6.72, 8.93], [-0.22, 6.09, 8.92], [-2.45, 6.09, 8.91], [0.22, 11.74, 10.13], [2.45, 11.74, 10.13], [1.33, 11.1, 10.12], [1.33, 9.81, 10.17], [1.33, 14.12, 11.05], [3.99, 9.66, 11.15], [-1.33, 5.34, 12.1], [-1.33, 6.64, 12.15], [-0.21, 7.28, 12.15], [-2.45, 7.28, 12.15], [1.33, 11.2, 13.21], [0.21, 10.55, 13.21], [2.45, 10.55, 13.21], [1.33, 12.49, 13.26], [-3.99, 8.17, 14.22], [-1.33, 3.71, 14.27], [-1.33, 8.04, 15.24], [-1.33, 6.74, 15.29], [-0.21, 6.09, 15.29], [-2.45, 6.09, 15.29], [0.21, 11.74, 16.34], [2.45, 11.74, 16.34], [1.33, 11.1, 16.34], [1.33, 9.8, 16.39], [1.33, 14.13, 17.36], [3.99, 9.67, 17.41], [-1.33, 5.34, 18.37], [-1.33, 6.64, 18.42], [-0.21, 7.28, 18.42], [-2.45, 7.28, 18.42], [0.21, 10.55, 19.48], [2.45, 10.55, 19.48], [1.33, 11.2, 19.48], [1.33, 12.48, 19.53], [-3.99, 8.18, 20.54], [-1.33, 3.71, 20.61], [-1.33, 8.04, 21.48], [-1.33, 6.74, 21.46], [-0.22, 6.1, 21.42], [-2.45, 6.1, 21.42], [1.32, 11.03, 22.71], [0.2, 11.66, 22.69], [2.43, 11.67, 22.65], [1.33, 9.74, 22.83], [1.31, 14.12, 23.63], [3.99, 9.58, 23.74], [-1.33, 5.26, 24.2], [-1.33, 6.55, 24.3], [-0.22, 7.2, 24.34], [-2.44, 7.2, 24.34], [0.4, 16.48, 46.69], [-1.38, 15.51, 45.32], [0.4, 14.52, 43.95], [0.4, 16.53, 41.06], [3.95, 6.64, 39.69], [0.4, 14.58, 38.32], [0.4, 16.53, 35.43], [3.95, 6.64, 34.05], [0.4, 14.58, 32.68], [0.38, 16.59, 29.8], [3.96, 6.69, 28.41], [0.41, 14.64, 27.05], [2.17, 13.51, 46.69], [0.4, 12.54, 45.32], [2.17, 11.55, 43.95], [2.18, 13.56, 41.06], [0.4, 12.58, 39.69], [2.18, 11.6, 38.32], [2.18, 13.56, 35.43], [0.4, 12.58, 34.05], [2.18, 11.6, 32.68], [2.16, 13.59, 29.79], [0.43, 12.65, 28.39], [2.17, 11.65, 26.99], [3.95, 10.54, 46.69], [2.17, 9.56, 45.32], [3.95, 8.58, 43.95], [3.95, 10.59, 41.06], [2.18, 9.61, 39.69], [3.95, 8.63, 38.32], [3.95, 10.59, 35.43], [2.18, 9.61, 34.05], [3.95, 8.63, 32.68], [3.94, 10.64, 29.79], [2.16, 9.65, 28.44], [3.94, 8.68, 27.06], [-3.15, 10.54, 46.69], [-4.93, 9.56, 45.32], [-3.15, 8.58, 43.95], [-3.15, 10.59, 41.06], [0.4, 0.69, 39.69], [-3.15, 8.63, 38.32], [-3.15, 10.59, 35.43], [0.4, 0.69, 34.05], [-3.15, 8.63, 32.68], [-3.16, 10.66, 29.78], [0.42, 0.75, 28.43], [-3.16, 8.67, 27.05], [-1.38, 7.56, 46.69], [-3.15, 6.59, 45.32], [-1.38, 5.6, 43.95], [-1.37, 7.62, 41.06], [-3.14, 6.64, 39.69], [-1.37, 5.66, 38.32], [-1.37, 7.62, 35.43], [-3.14, 6.64, 34.05], [-1.37, 5.66, 32.68], [-1.38, 7.68, 29.82], [-3.13, 6.7, 28.45], [-1.38, 5.71, 27.11], [0.4, 4.59, 46.69], [-1.38, 3.62, 45.32], [0.4, 2.63, 43.95], [0.4, 4.64, 41.06], [-1.37, 3.66, 39.69], [0.4, 2.69, 38.32], [0.4, 4.64, 35.43], [-1.37, 3.66, 34.05], [0.4, 2.69, 32.68], [0.4, 4.67, 29.79], [-1.36, 3.71, 28.42], [0.38, 2.72, 26.98], [-1.38, 13.51, 46.69], [-3.15, 12.54, 45.32], [-1.38, 11.55, 43.95], [-1.37, 13.56, 41.06], [2.18, 3.66, 39.69], [-1.37, 11.6, 38.32], [-1.37, 13.56, 35.43], [2.18, 3.66, 34.05], [-1.37, 11.6, 32.68], [-1.38, 13.59, 29.76], [2.2, 3.71, 28.38], [-1.38, 11.64, 26.99], [0.4, 10.54, 46.69], [-1.38, 9.56, 45.32], [0.4, 8.58, 43.95], [0.4, 10.59, 41.06], [-1.37, 9.61, 39.69], [0.4, 8.63, 38.32], [0.4, 10.59, 35.43], [-1.37, 9.61, 34.05], [0.4, 8.63, 32.68], [0.39, 10.65, 29.78], [-1.35, 9.64, 28.42], [0.39, 8.68, 27.05], [2.17, 7.56, 46.69], [0.4, 6.59, 45.32], [2.17, 5.6, 43.95], [2.18, 7.62, 41.06], [0.4, 6.64, 39.69], [2.18, 5.66, 38.32], [2.18, 7.62, 35.43], [0.4, 6.64, 34.05], [2.18, 5.66, 32.68], [2.17, 7.67, 29.79], [0.39, 6.66, 28.44], [2.15, 5.72, 27.05]], "relaxed_positions_A": [[0.22, 1.58, 7.09], [-2.88, 10.5, 7.11], [1.33, 2.24, 7.07], [1.34, 3.52, 7.08], [1.33, 8.27, 8.04], [-1.33, 12.5, 7.94], [3.99, 8.02, 8.92], [3.99, 6.72, 8.93], [-0.22, 15.01, 8.92], [2.87, 6.09, 8.91], [0.22, 2.82, 10.13], [-2.87, 11.74, 10.13], [-3.99, 11.1, 10.12], [-3.99, 9.81, 10.17], [1.33, 5.2, 11.05], [-1.33, 9.66, 11.15], [-1.33, 14.26, 12.1], [-1.33, 15.55, 12.15], [-0.21, 16.2, 12.15], [2.87, 7.28, 12.15], [1.33, 2.28, 13.21], [0.21, 1.63, 13.21], [-2.87, 10.55, 13.21], [1.33, 3.58, 13.26], [1.33, 8.17, 14.22], [-1.33, 12.63, 14.27], [3.99, 8.04, 15.24], [3.99, 6.74, 15.29], [-0.21, 15.01, 15.29], [2.87, 6.09, 15.29], [0.21, 2.82, 16.34], [-2.87, 11.74, 16.34], [-3.99, 11.1, 16.34], [-3.99, 9.8, 16.39], [1.33, 5.21, 17.36], [-1.33, 9.67, 17.41], [-1.33, 14.26, 18.37], [-1.33, 15.55, 18.42], [-0.21, 16.2, 18.42], [2.87, 7.28, 18.42], [0.21, 1.63, 19.48], [-2.87, 10.55, 19.48], [1.33, 2.28, 19.48], [1.33, 3.57, 19.54], [1.33, 8.18, 20.49], [-1.33, 12.61, 20.57], [3.99, 8.03, 21.47], [3.99, 6.74, 21.48], [-0.21, 15.01, 21.46], [2.88, 6.09, 21.45], [-3.98, 11.03, 22.68], [0.23, 2.75, 22.65], [-2.86, 11.66, 22.67], [-3.99, 9.74, 22.78], [1.35, 5.21, 23.56], [-1.33, 9.54, 23.69], [-1.33, 14.23, 24.4], [-1.33, 15.52, 24.43], [-0.22, 16.18, 24.42], [2.88, 7.26, 24.41], [0.22, 10.5, 7.09], [2.45, 10.5, 7.11], [1.33, 11.16, 7.07], [1.34, 12.44, 7.08], [-4.0, 8.27, 8.04], [-1.33, 3.58, 7.94], [-1.33, 8.02, 8.92], [-1.33, 6.72, 8.93], [-0.22, 6.09, 8.92], [-2.45, 6.09, 8.91], [0.22, 11.74, 10.13], [2.45, 11.74, 10.13], [1.33, 11.1, 10.12], [1.33, 9.81, 10.17], [1.33, 14.12, 11.05], [3.99, 9.66, 11.15], [-1.33, 5.34, 12.1], [-1.33, 6.64, 12.15], [-0.21, 7.28, 12.15], [-2.45, 7.28, 12.15], [1.33, 11.2, 13.21], [0.21, 10.55, 13.21], [2.45, 10.55, 13.21], [1.33, 12.49, 13.26], [-3.99, 8.17, 14.22], [-1.33, 3.71, 14.27], [-1.33, 8.04, 15.24], [-1.33, 6.74, 15.29], [-0.21, 6.09, 15.29], [-2.45, 6.09, 15.29], [0.21, 11.74, 16.34], [2.45, 11.74, 16.34], [1.33, 11.1, 16.34], [1.33, 9.8, 16.39], [1.33, 14.13, 17.36], [3.99, 9.67, 17.41], [-1.33, 5.34, 18.37], [-1.33, 6.64, 18.42], [-0.21, 7.28, 18.42], [-2.45, 7.28, 18.42], [0.21, 10.55, 19.48], [2.45, 10.55, 19.48], [1.33, 11.2, 19.48], [1.33, 12.49, 19.54], [-3.99, 8.18, 20.49], [-1.33, 3.7, 20.57], [-1.33, 8.03, 21.48], [-1.33, 6.74, 21.46], [-0.21, 6.1, 21.43], [-2.45, 6.1, 21.43], [1.32, 11.03, 22.69], [0.2, 11.67, 22.68], [2.43, 11.68, 22.65], [1.32, 9.74, 22.78], [1.31, 14.13, 23.56], [3.99, 9.57, 23.66], [-1.33, 5.26, 24.24], [-1.33, 6.55, 24.35], [-0.21, 7.2, 24.38], [-2.44, 7.2, 24.39], [0.39, 16.49, 46.73], [-1.38, 15.52, 45.36], [0.39, 14.53, 43.99], [0.4, 16.55, 41.11], [3.95, 6.65, 39.74], [0.4, 14.59, 38.36], [0.4, 16.55, 35.47], [3.95, 6.65, 34.1], [0.4, 14.59, 32.72], [0.39, 16.61, 29.8], [3.95, 6.7, 28.43], [0.41, 14.65, 27.06], [2.17, 13.52, 46.73], [0.39, 12.55, 45.36], [2.17, 11.56, 43.99], [2.17, 13.57, 41.11], [0.4, 12.59, 39.74], [2.17, 11.61, 38.36], [2.17, 13.57, 35.47], [0.4, 12.59, 34.1], [2.17, 11.61, 32.72], [2.16, 13.61, 29.8], [0.39, 12.64, 28.4], [2.18, 11.66, 27.01], [3.94, 10.55, 46.73], [2.17, 9.57, 45.36], [3.94, 8.59, 43.99], [3.95, 10.6, 41.11], [2.17, 9.62, 39.74], [3.95, 8.64, 38.36], [3.95, 10.6, 35.47], [2.17, 9.62, 34.1], [3.95, 8.64, 32.72], [3.95, 10.66, 29.8], [2.16, 9.67, 28.43], [3.95, 8.7, 27.06], [-3.16, 10.55, 46.73], [-4.93, 9.57, 45.36], [-3.15, 8.59, 43.99], [-3.15, 10.6, 41.11], [0.4, 0.7, 39.74], [-3.15, 8.64, 38.36], [-3.15, 10.6, 35.47], [0.4, 0.7, 34.1], [-3.15, 8.64, 32.72], [-3.15, 10.67, 29.79], [0.41, 0.75, 28.43], [-3.15, 8.69, 27.05], [-1.38, 7.57, 46.73], [-3.16, 6.6, 45.36], [-1.38, 5.61, 43.99], [-1.38, 7.63, 41.11], [-3.15, 6.65, 39.74], [-1.38, 5.67, 38.36], [-1.38, 7.63, 35.47], [-3.15, 6.65, 34.1], [-1.38, 5.67, 32.72], [-1.38, 7.7, 29.82], [-3.14, 6.69, 28.43], [-1.38, 5.71, 27.12], [0.39, 4.6, 46.73], [-1.38, 3.63, 45.36], [0.39, 2.64, 43.99], [0.4, 4.65, 41.11], [-1.37, 3.67, 39.74], [0.4, 2.7, 38.36], [0.4, 4.65, 35.47], [-1.37, 3.67, 34.1], [0.4, 2.7, 32.72], [0.41, 4.7, 29.8], [-1.38, 3.72, 28.46], [0.39, 2.74, 27.01], [-1.38, 13.52, 46.73], [-3.16, 12.55, 45.36], [-1.38, 11.56, 43.99], [-1.38, 13.57, 41.11], [2.17, 3.67, 39.74], [-1.38, 11.61, 38.36], [-1.38, 13.57, 35.47], [2.17, 3.67, 34.1], [-1.38, 11.61, 32.72], [-1.38, 13.61, 29.77], [2.17, 3.73, 28.39], [-1.38, 11.66, 27.0], [0.39, 10.55, 46.73], [-1.38, 9.57, 45.36], [0.39, 8.59, 43.99], [0.4, 10.6, 41.11], [-1.37, 9.62, 39.74], [0.4, 8.64, 38.36], [0.4, 10.6, 35.47], [-1.37, 9.62, 34.1], [0.4, 8.64, 32.72], [0.4, 10.67, 29.79], [-1.38, 9.65, 28.44], [0.4, 8.69, 27.05], [2.17, 7.57, 46.73], [0.39, 6.6, 45.36], [2.17, 5.61, 43.99], [2.17, 7.63, 41.11], [0.4, 6.65, 39.74], [2.17, 5.67, 38.36], [2.17, 7.63, 35.47], [0.4, 6.65, 34.1], [2.17, 5.67, 32.72], [2.17, 7.69, 29.8], [0.39, 6.69, 28.42], [2.16, 5.73, 27.05]], "largest_force_eV_per_A": 0.035}, "notes_on_the_results": {"warnings": ["The slab of BaCO₃ carries a field, by which its levels are put 0.21 eV higher at the interface than in its middle. The values are less sure for that."]}, "run_times": ["structure search with the learned potential PET-MAD and D3 (228 atoms): 700 s on 16 vCPUs (AMD EPYC).", "r²SCAN+rVV10 potentials and edges of a bulk crystal in our DFT code, 2 runs (3 to 20 atoms): 6 to 9 s each on 16 vCPUs (AMD EPYC, Intel Xeon).", "HSE06 band edges of a bulk crystal in our DFT code, 2 runs (3 to 20 atoms): 8 to 12 s each on 16 vCPUs (AMD EPYC, Intel Xeon).", "r²SCAN+rVV10 relaxation of a slab in our DFT code, 3 runs (108 to 228 atoms): 29 to 553 s each on 16 vCPUs (AMD EPYC).", "r²SCAN+rVV10 single point of a slab in our DFT code, 3 runs (108 to 228 atoms): 40 to 240 s each on 16 vCPUs (AMD EPYC, Intel Xeon)."]}